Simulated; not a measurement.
{"formula": "YPd4In6", "space_group": "I-42m", "property": "Bader charges", "method": {"name": "r²SCAN, with Bader's analysis of the density", "program": "our DFT code", "known_error": "In our tests on over 100 crystals, our DFT code's and VASP's mean charges of an element differed by 0.01 e in the median, and by about 0.3 e at most, in perchlorates, where our DFT code's match a calculation with all the electrons."}, "notes": ["Sites are numbered by element in the order of the structure's list, and are given only where an element's atoms differ by 0.05 e or more.", "A Bader charge is not an oxidation state: in a salt it's usually smaller, and in an alloy it also counts how the atoms share the space.", "Our own script averages the atoms' charges, and gives any maximum of the density on a bond between two like atoms of a non-metal or metalloid to those atoms.", "Electrons between the atoms, as in an electride, count as an atom's unless the density has a maximum there."], "values": {"mean_charges_e": {"Y": 1.71, "Pd": -0.91, "In": 0.32}, "charges_of_unlike_sites_e": {"In1": 0.41, "In2": 0.28}, "mean_basin_volumes_Å3": {"Y": 18.0, "Pd": 21.4, "In": 22.8}}, "structure": {"cell": {"a": 6.967, "c": 9.902}, "sites": [["Y", "2a", 0, 0, 0], ["Pd", "8i", 0.1812, 0.1812, 0.4279], ["In", "4c", 0, 0.5, 0], ["In", "8i", 0.169, 0.169, 0.7072]], "relaxed_in": "r²SCAN", "starting_structure": "a guess, made by putting other elements into a known structure and scaling its cell"}, "ground_state": {"method": "r²SCAN", "program": "our DFT code", "energy_above_hull_meV_per_atom": 53, "magnetic_order": "none"}, "run_times": {"this_property": ["Our DFT code, r²SCAN single point with Bader charges (11 atoms, 7×7×7 k-mesh): 49 s on 4 vCPUs (Intel Xeon)."]}}